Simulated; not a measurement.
{"film": "amorphous InGaZnO₄ of low density (4.75 g/cm³)", "defect": "an added N₂ molecule", "series": "N₂ molecules in amorphous InGaZnO₄ of low density (4.75 g/cm³), from site to site", "method": "Plane-wave PAW DFT in our DFT code, at the one k-point (¼, ¼, ¼) and at the film's own fixed lattice. r²SCAN found the structures, with the middle of a smooth cutoff at 330 eV in the searches and then at 540 eV. HSE06, DD-PBE0 and HISS are single points at those structures, at 510 eV. DD-PBE0 has 1/ε∞ = 0.337 of exact exchange, by the film's calculated ε∞, and HISS is a double range-separated hybrid. An even number of electrons was relaxed without spin, and then tested for a lower magnetic state in r²SCAN, but not in the hybrids. \"HSE06, relaxed\" is no single point, but has each structure converged again in HSE06. At each charge DFT relaxed starting structures about the site. Where a first round of those gave a form of the wanted sort, with an even number of electrons, a learned potential proposed more. The lowest form of that sort was taken, which needn't be the lowest in the cell. Where hops were searched, it then settled, step by step, into any lower minimum that it reaches with its charge kept, either over less than 0.2 eV or, if that minimum is no hop away, by a way no higher than its lowest hop. The film wasn't annealed about it. Only whole, neutral N₂ was searched. The first starts lay within about 3.5 Å of the chosen O, and were followed wherever they relaxed to. No dispersion correction was added, which would lower a molecule's energy in the film. Its turning and rattling are treated as harmonic vibrations, which is crude in a wide void. A hop moves the defect by over 1.5 Å, or changes which anions are bonded to each other. It keeps its charge all the way, and in r²SCAN has a barrier back of at least 0.15 eV. Ways on which the charge leaves for a band weren't aimed at, and don't count. A hop may only cross the void that it's in, and leaving that can take several times as much, so the lowest doesn't show how mobile it is. It starts beside its cell's widest void, so the barriers to leaving that are probably higher than those between narrower places. A hop's barrier is r²SCAN's highest saddle over the start, with no zero-point energy or correction for images. Where it has several, those within 0.1 eV of that one were tested too, and some lower ones, as where its prefactor is large. Its rate adds the waiting time over any of them that lengthens the wait by a quarter or more in some method. An untested one may still be the slowest. A rate is along that one way, and counts no time in any minimum but the start. A hop's end may fall further. A single hop may be undone, so these aren't the activation energies of diffusion. Climbing-image nudged elastic bands (NEBs) ran towards the likeliest neighbouring minima. A saddle was sought at each hump, and any that converged was relaxed down both sides, until saddles, or NEBs with no hump, joined the two ends, or a few rounds had run. The lowest hops found are given, with each sort of end in turn. Rates are from harmonic transition-state theory with quantum modes and no thermal expansion, times Skodje and Truhlar's tunnelling factor for a parabolic barrier. A prefactor is one saddle's rate divided by exp(−barrier/kT), so it includes the zero-point energy, which the barrier leaves out. Every method's rate has r²SCAN's prefactor, in which any other mode within 15 cm⁻¹ of zero counts as 15. The modes are the whole cell's, at the lower cutoff. Structures and charges are r²SCAN's. A way that was still unjoined after a few rounds of NEBs was dropped, unless those put it under every joined hop, in which case more were run. In, Ga and Zn count as bonded to O, F or N within 2.65, 2.35 and 2.5 Å, and to Cl within 0.35 more. Two anions are bonded within 2.1 Å, or 2.3 with Cl. A metal's count of O leaves out an added O₂. Its bond to O is broken or made if it passes that length by 0.15 Å on both sides.", "film's_making": "The film is modelled by 8 cubic, periodic and stoichiometric cells of 168 atoms, with no surface and no hydrogen of their own. A learned potential cooled each from a melt, at 10 K/ps from 1,900 to 700 K, in a swollen box that it then released, which left it less dense, with wider voids. r²SCAN relaxed the cells to zero pressure, though a cube keeps a shear stress of about 1 GPa, and aged them: it put a vacancy (neutral, and +2) or a proton at each O, or a hydride beside each metal atom, relaxed, undid that and relaxed again, and kept any form that was over 0.04 eV lower with no O–O or metal–metal bond. A wider search can still find lower ones. A sputtered or ALD film isn't made so, and its structure may differ.", "known_errors": "At 14 sites of seven such defects in two compositions, r²SCAN's search was repeated with about twice the starts and paths. Two, of F and Cl in an O's place, found lower starts and hadn't ended. Of the others' 14 lowest barriers, eight stayed within 0.05 eV, and six fell, by 3 to 23%, so a lower hop is often missed. Converged again in cells four times as large, in r²SCAN at the lower cutoff, 13 barriers moved by 0.06 eV (root mean square; 4% of their mean), and one of them by about 20%. Another, which moves 26 atoms, didn't converge there. At the same structures, 94 r²SCAN barriers, none of them O₂'s, differed in VASP by 0.05 eV (root mean square; 4% of their mean), and the oxide ion's by 9%. Against the RPA at the same structures, 131 barriers of F, Cl, N₂ and the oxide ion differed by 8% in r²SCAN, 4% in HSE06, 5% in DD-PBE0 and 14% in HISS (root mean squares, over their mean of 1.3 eV). These defects' prefactors weren't tested, and nor was the harmonic approximation.", "lab_check": "We know of no measured barrier or rate that is surely this defect's, so these values are unchecked.", "cell": {"atoms": "In24 Ga24 Zn24 O96", "side_Å": 13.98, "film's_density_g/cm³": 4.75}, "site": "cell 8, site 75, an O that was chosen beside its cell's widest void", "charges": [{"charge": "0", "start": {"it_is": "an N₂ molecule", "bonds": ["N–N at 1.092 Å"], "its_anions": [{"atom": "N", "its_metals_(and_how_many_O_each_has)": "Zn at 2.35 Å (3 O)", "Bader_charge_e": -0.09}, {"atom": "N", "its_metals_(and_how_many_O_each_has)": "none", "Bader_charge_e": 0.1}]}, "search": "84 relaxations at neighbouring places, 12 NEBs and 5 saddles, some of which may be the same", "hops": "None with a converged saddle, and its charge and spin kept all the way, was found within about 4 eV, which doesn't show that there is none.", "notes": ["It also shifts to and from a neighbouring place, over less than 0.2 eV and with too low a barrier back to count as a hop."]}], "note_on_the_runs": "A run of rough relaxations has up to four, with the time of all and the steps of the longest.", "run_times": ["rough r²SCAN relaxations of a search, in our DFT code, 21 runs (170 atoms): 1,007 to 2,090 s each on 4 vCPUs (AMD EPYC, AMD EPYC 9755, Intel Xeon).", "rough r²SCAN bands, with their saddles and descents, in our DFT code, 12 runs (170 atoms): 332 to 8,236 s each on 4 vCPUs (AMD EPYC, AMD EPYC 9755, Intel Xeon)."]}